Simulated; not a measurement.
{"series": "Paramagnetic pairs with a vacancy of N in wurtzite GaN, at the charge -1", "what_changes": "its partner (a small v is a vacancy)", "about": "These values are gathered from the members' own records, and the series may have further members that aren't given here. A pair of members is compared in the methods that have both. The methods disagree on it if two put it in opposite orders, each by more than any stated margin, and it's otherwise too close to tell if one is within that margin. Signs are counted likewise. A percentage is null where the mean size is within the margin. Agreement between methods doesn't show that they're right.", "quantities": [{"quantity": "the principal hyperfine coupling of ⁶⁹Ga, for the shell and along the axis where it's largest in HSE06, in MHz", "methods_and_checks": ["These are calculated by DFT in VASP, in HSE06, a dielectric-dependent PBE0, r²SCAN and PBEsol, all at HSE06's static structure, with no spin–orbit coupling. Even in the hybrids, a small isotropic part can be off by tens of per cent or more for that reason, as each record's tests on radicals show. Each cell has one k-point. For the same spin density a coupling goes as 1/S. Against measured couplings, HSE06's median error in size was 7% for nuclei other than transition-metal guests' own, which passed our check, and 39% for those, which missed it: d³ and d⁵ ions were too small, and the d⁷ and d⁸ ions of Co, Ni and Cu too large."], "members": [{"member": "Mn_Ga, S = 2", "note": "has opposed spins", "HSE06": -427.0, "DD-PBE0": -386.0, "r²SCAN": -371.0, "PBEsol": -253.0}, {"member": "Sc_Ga, S = 1", "note": "another state is close", "HSE06": 765.0, "DD-PBE0": 756.0, "r²SCAN": 789.0, "PBEsol": 727.0}, {"member": "v_Ga, S = 1/2", "HSE06": -103.0, "DD-PBE0": -98.3, "r²SCAN": -102.0, "PBEsol": -79.0}], "agreement": {"margin": 1.0, "all methods": {"on_each_member's_sign": {"agree": 3, "disagree": 0}, "on_each_pair's_order": {"agree": 3, "disagree": 0}}, "DD-PBE0 against HSE06": {"on_each_member's_sign": {"agree": 3, "disagree": 0}, "on_each_pair's_order": {"agree": 3, "disagree": 0}, "mean_difference": 12.2, "mean_absolute_difference_as_percent_of_the_mean_size": 4.2, "mean_absolute_difference_in_changes_between_members_as_percent_of_their_mean_size": 4.2}, "r²SCAN against HSE06": {"on_each_member's_sign": {"agree": 3, "disagree": 0}, "on_each_pair's_order": {"agree": 3, "disagree": 0}, "mean_difference": 27.0, "mean_absolute_difference_as_percent_of_the_mean_size": 6.3, "mean_absolute_difference_in_changes_between_members_as_percent_of_their_mean_size": 4.6}, "PBEsol against HSE06": {"on_each_member's_sign": {"agree": 3, "disagree": 0}, "on_each_pair's_order": {"agree": 3, "disagree": 0}, "mean_difference": 53.3, "mean_absolute_difference_as_percent_of_the_mean_size": 18.2, "mean_absolute_difference_in_changes_between_members_as_percent_of_their_mean_size": 17.8}}}, {"quantity": "the principal hyperfine coupling of ¹⁴N, for the shell and along the axis where it's largest in HSE06, in MHz", "methods_and_checks": ["These are calculated by DFT in VASP, in HSE06, a dielectric-dependent PBE0, r²SCAN and PBEsol, all at HSE06's static structure, with no spin–orbit coupling. Even in the hybrids, a small isotropic part can be off by tens of per cent or more for that reason, as each record's tests on radicals show. Each cell has one k-point. For the same spin density a coupling goes as 1/S. Against measured couplings, HSE06's median error in size was 7% for nuclei other than transition-metal guests' own, which passed our check, and 39% for those, which missed it: d³ and d⁵ ions were too small, and the d⁷ and d⁸ ions of Co, Ni and Cu too large."], "members": [{"member": "Mn_Ga, S = 2", "note": "has opposed spins", "HSE06": -6.33, "DD-PBE0": -5.8, "r²SCAN": -5.59, "PBEsol": -3.72}, {"member": "Sc_Ga, S = 1", "note": "another state is close", "HSE06": 24.3, "DD-PBE0": 24.1, "r²SCAN": 25.7, "PBEsol": 23.3}, {"member": "v_Ga, S = 1/2", "HSE06": 114.0, "DD-PBE0": 108.0, "r²SCAN": 131.0, "PBEsol": 78.2}], "agreement": {"margin": 1.0, "all methods": {"on_each_member's_sign": {"agree": 3, "disagree": 0}, "on_each_pair's_order": {"agree": 3, "disagree": 0}}, "DD-PBE0 against HSE06": {"on_each_member's_sign": {"agree": 3, "disagree": 0}, "on_each_pair's_order": {"agree": 3, "disagree": 0}, "mean_difference": -1.89, "mean_absolute_difference_as_percent_of_the_mean_size": 4.7, "mean_absolute_difference_in_changes_between_members_as_percent_of_their_mean_size": 5.4}, "r²SCAN against HSE06": {"on_each_member's_sign": {"agree": 3, "disagree": 0}, "on_each_pair's_order": {"agree": 3, "disagree": 0}, "mean_difference": 6.38, "mean_absolute_difference_as_percent_of_the_mean_size": 13.2, "mean_absolute_difference_in_changes_between_members_as_percent_of_their_mean_size": 13.5}, "PBEsol against HSE06": {"on_each_member's_sign": {"agree": 3, "disagree": 0}, "on_each_pair's_order": {"agree": 3, "disagree": 0}, "mean_difference": -11.4, "mean_absolute_difference_as_percent_of_the_mean_size": 27.2, "mean_absolute_difference_in_changes_between_members_as_percent_of_their_mean_size": 31.9}}}]}